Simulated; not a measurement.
{"formula": "AgSn4(PO4)6", "space_group": "P-1", "property": "Bader charges", "method": {"name": "r²SCAN, with Bader's analysis of the density", "program": "our DFT code", "known_error": "In our tests on over 100 crystals, our DFT code's and VASP's mean charges of an element differed by 0.01 e in the median, and by about 0.3 e at most, in perchlorates, where our DFT code's match a calculation with all the electrons."}, "notes": ["Sites are numbered by element in the order of the structure's list, and are given only where an element's atoms differ by 0.05 e or more.", "A Bader charge is not an oxidation state: in a salt it's usually smaller, and in an alloy it also counts how the atoms share the space.", "Our own script averages the atoms' charges, and gives any maximum of the density on a bond between two like atoms of a non-metal or metalloid to those atoms.", "The values leave out spin–orbit coupling.", "The remaining notes are on the crystal's structure and ground state.", "r²SCAN can choose the wrong magnetic order, or give one to a crystal that really has none."], "caution": "The crystal's structure or ground state is in some doubt; see the notes after the results.", "structure": {"cell": {"a": 8.413, "b": 8.475, "c": 8.829, "alpha": 89.48, "beta": 62.16, "gamma": 60.27}, "sites": [["Ag", "1a", 0, 0, 0], ["Sn", "2i", 0.291, 0.3584, 0.0609], ["Sn", "2i", 0.2961, 0.8535, 0.5603], ["P", "2i", 0.2135, 0.7537, 0.2342], ["P", "2i", 0.2165, 0.5375, 0.7507], ["P", "2i", 0.4981, 0.0374, 0.2497], ["O", "2i", 0.0006, 0.0987, 0.76], ["O", "2i", 0.0303, 0.5154, 0.8052], ["O", "2i", 0.1507, 0.7374, 0.7276], ["O", "2i", 0.1931, 0.8246, 0.4038], ["O", "2i", 0.2404, 0.5625, 0.2298], ["O", "2i", 0.2731, 0.524, 0.8941], ["O", "2i", 0.3322, 0.1769, 0.2081], ["O", "2i", 0.3396, 0.159, 0.886], ["O", "2i", 0.364, 0.8898, 0.7504], ["O", "2i", 0.369, 0.0289, 0.4385], ["O", "2i", 0.3864, 0.7551, 0.0663], ["O", "2i", 0.4101, 0.3872, 0.5724]], "relaxed_in": "r²SCAN", "starting_structure": "a guess, made by putting other elements into another crystal's structure, and relaxing or resizing it with learned potentials"}, "values": {"mean_charges_e": {"Ag": 1.1, "Sn": 2.78, "P": 3.91, "O": -1.49}, "charges_of_unlike_sites_e": {"O1": -1.39, "O2": -1.5, "O3": -1.48, "O4": -1.51, "O5": -1.49, "O6": -1.51, "O7": -1.5, "O8": -1.52, "O9": -1.44, "O10": -1.49, "O11": -1.51, "O12": -1.5}, "mean_basin_volumes_Å3": {"Ag": 18.1, "Sn": 9.4, "P": 2.7, "O": 15.7}}, "ground_state": {"method": "r²SCAN", "program": "our DFT code", "energy_above_hull_meV_per_atom": 16, "magnetic_order": "ferromagnetic", "kind_of_order_is_decided_in_this_method": false}, "notes_on_the_results": {"notes": ["The basins leave out 3% of the cell, where the density is under 0.001 electrons per bohr³.", "The remaining notes are on the crystal's structure and ground state.", "The crystal's relaxation began in space group R-3 with 35 atoms in the primitive cell, and didn't keep that symmetry.", "The magnetic order is undecided, since the lowest states are too close to rank with confidence. The spins lie 8.4 Å or more apart and hardly couple, so they would be paramagnetic at all but the lowest temperatures.", "Without a U, the gap in r²SCAN of a compound with moments on an open d shell can be several times too narrow."]}, "run_times": {"this_property": ["Our DFT code, r²SCAN single point with Bader charges (35 atoms, 100 k-points, spin-polarised): 1.9 min on 16 vCPUs (AMD EPYC)."]}}